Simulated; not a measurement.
{"property": "nucleation of a metal on a surface: a small cluster", "metal": "Ta", "atoms": 3, "substrate": "bare Ge(100), with buckled dimers (p(2×2))", "series": ["Ta clusters on bare Ge(100), with buckled dimers (p(2×2)), by the number of atoms", "Clusters of 3 atoms on bare Ge(100), with buckled dimers (p(2×2)), by the metal", "Clusters of 3 Ta atoms, by the substrate"], "slab": "The slab was cut from the bulk crystal, with 7 atomic layers and an H-capped back. The lowest 2 layers and their H are held. Its cell has 72 atoms. The p(2×2) buckling stands in for the real face's closely related c(4×2).", "method": "Plane-wave PAW DFT, with a dipole correction, a 2×2 k-mesh shifted off Γ and 0.03 eV of Gaussian smearing, from which the energies are extrapolated to none. r²SCAN+rVV10 (cutoff 510 eV) chose the structures. PBEsol (510 eV) and rev-vdW-DF2 (510 eV) relaxed those again wherever they give a value, with no wider search. All are on r²SCAN+rVV10's lattice. In the DFT code each final energy had a search for lower electronic states with collinear spins, which doesn't try every magnetic order. There is no spin–orbit, zero-point or thermal term, and no vibrations were calculated. The free atom is in each method's lowest state, which needn't be the real atom's.", "search": "The learned potentials PET-MAD-S v1.6.0 and PET-OMat-S v1.0.0 (with D3) and a third one relaxed 594 random, grown and altered starts, some of them as deep as the lone adatom, and any that split or came within 4.3 Å of its periodic image was dropped. r²SCAN+rVV10 at 450 eV on a 1×1 k-mesh shifted off Γ began to relax 16 of their low structures, and went on with 4, of which 1 had the full settings. A potential also chose some of the relaxations' steps, but every structure here ends on DFT's own forces (at most 0.06 eV/Å, or 0.08 in the other relaxed methods). The lone adatom was relaxed from a structure that another search had found. The lowest cluster was relaxed from a structure that another search had found.", "definitions": "On the learned potentials most of this metal's clusters break bonds of this surface, so flat and heaped ones aren't compared. The energies are of the lowest structure that was met by relaxing clusters onto the surface, and include any reaction, so the binding against free atoms is only a lower bound. A positive binding is a gain.", "known_errors": "This method missed our own marks against measurements. In r²SCAN+rVV10, dimers' binding on metals had a median error of 47% (0.09 eV; always guessing the measured median gives 34%), too strong in 6 of 14, with the right sign in 10 of 11 changes over 0.1 eV. Lone atoms' binding, nearly all on metals, had a median error of 26% (0.53 eV; always guessing the measured median gives 15%), too strong in 21 of 26, with the right sign in 48 of 62 changes over 0.1 eV. Whether the flat cluster of six is the lower gave the observed wetting in 50 of 59 pairs, and wrongly said 'wets' in 9 and 'does not wet' in 0, while guessing that metals alone are wetted gets 50. No nitride, silica or passivated face was among these. A search of twice the effort from another seed, on 5 random pairs of this sort, ended over 0.1 eV lower for 3 of 10 structures and as much higher for 1 (by at most 0.6 eV, or 4% of that one's binding against free atoms).", "doubts": ["Some of these results are doubtful; see the notes after them."], "energies_eV": {"binding per atom, against lone adatoms": {"r²SCAN+rVV10": 0.14, "PBEsol": 0.1, "rev-vdW-DF2": 0.12}, "energy per atom over the bulk metal": {"r²SCAN+rVV10": 0.87, "PBEsol": 0.74, "rev-vdW-DF2": 0.81}, "binding per atom, against free atoms": {"r²SCAN+rVV10": 7.44, "PBEsol": 8.19, "rev-vdW-DF2": 7.45}}, "agreement_on_the_sign": {"binding per atom, against lone adatoms": "all 3 methods agree"}, "structures_in_r²SCAN+rVV10": {"surface_cell_ang": [[11.31, 0.0], [0.0, 11.31]], "lowest": {"shape": "planar", "distances_between_neighbours_ang": [2.7, 2.79, 3.47], "each_atom's_nearest_in_the_slab_ang": ["Ge 2.57, Ge 2.66, Ge 2.67, Ge 2.70, Ge 2.74, Ge 2.76", "Ge 2.57, Ge 2.57, Ge 2.61, Ge 2.69, Ge 2.81", "Ge 2.68, Ge 2.68, Ge 2.71, Ge 2.71, Ge 2.78, Ge 2.84"], "heights_over_the_clean_slab's_highest_atom_but_H_ang": [-2.11, -1.24, -1.77], "slab_bonds_parted": {"Ge–Ge": 7}, "largest_move_of_a_slab_atom_but_H_ang": 2.25, "bader_charge_e": 2.84, "atoms'_Hirshfeld_moments_muB": [0.1, 0.0, 0.0], "moment_of_the_cell_muB": 1.0, "highest_filled_and_lowest_empty_level_on_the_mesh_from_the_vacuum_eV": [-4.68, -4.4], "binding_within_the_cluster_lifted_off_and_frozen_eV": 6.21, "binding_of_that_frozen_cluster_to_the_slab_eV": 16.11, "distance_to_its_periodic_image_ang": 8.6, "atoms_from_its_middle_ang": ["Ta 1.73 0.53 -0.40", "Ta -0.77 1.10 0.47", "Ta -0.97 -1.63 -0.07"], "nearest_slab_atoms_ang": ["Ge 0.91 0.03 2.09", "Ge -0.43 0.22 -1.92", "Ge 1.67 1.07 -2.91", "Ge -2.78 -0.27 1.42", "Ge 1.66 -2.13 0.07", "Ge -2.57 2.36 -1.08", "Ge -2.60 -3.34 -1.39", "Ge 4.37 0.69 0.33", "Ge 3.33 2.74 -0.84", "Ge 0.23 -3.36 1.75", "Ge 0.99 3.27 0.19", "Ge -1.24 -1.87 -2.88", "Ge -0.98 -1.39 2.89", "Ge 3.17 -1.03 1.77", "Ge -4.05 -1.94 0.16", "Ge -1.27 -4.71 0.24"]}}, "lone_adatom": {"binding_against_the_free_atom_eV": {"r²SCAN+rVV10": 7.3, "PBEsol": 8.09, "rev-vdW-DF2": 7.32}, "in_r²SCAN+rVV10": {"each_atom's_nearest_in_the_slab_ang": ["Ge 2.57, Ge 2.58, Ge 2.58, Ge 2.58, Ge 2.67, Ge 2.85"], "heights_over_the_clean_slab's_highest_atom_but_H_ang": [-1.78], "slab_bonds_parted": {"Ge–Ge": 1}, "largest_move_of_a_slab_atom_but_H_ang": 1.2, "bader_charge_e": 1.02, "atoms'_Hirshfeld_moments_muB": [0.0], "moment_of_the_cell_muB": 0.0, "work_function_eV": 4.71}}, "free_atom's_unpaired_electrons": {"r²SCAN+rVV10": 3.0, "PBEsol": 3.0, "rev-vdW-DF2": 3.0, "HSE06+D3(BJ)": 3.0}, "bulk_metal_cohesive_energy_eV": {"r²SCAN+rVV10": 8.3, "PBEsol": 8.93, "rev-vdW-DF2": 8.26}, "clean_slab_in_r²SCAN+rVV10": {"band_edges_from_the_vacuum_on_a_2x2_mesh_through_Gamma_eV": [-4.95, -4.65]}, "other_runs": "Those of the lone adatom, the clean slab and the other references are in this pair's record of two atoms, and each smaller cluster's in its own.", "notes_on_the_results": {"doubts": ["Under the lone adatom, a slab atom over 4.5 Å away moved by 0.9 Å, so its energy may include a change of the surface itself.", "The lone adatom lies 1.8 Å below the slab's highest atom but H, and so in the surface or a hollow of it.", "An atom of the lowest cluster of 2 lies 2.0 Å below the slab's highest atom but H, and so in the surface or a hollow of it.", "An atom of the lowest cluster lies 2.1 Å below the slab's highest atom but H, and so in the surface or a hollow of it.", "The cluster that the energies use lies wholly beneath the slab's top layer, so they say nothing of how the metal binds to this surface or wets it.", "On the learned potentials, bonds of the slab parted under 59% of the clusters of four that were let down on it. Such structures are many, so a lower one may well have been missed, for the lone adatom too."]}, "run_times": ["relaxations with a learned potential, and not DFT, 2 runs (75 atoms): 3 to 11 s each on one shared H100.", "search for a cluster's structures on the learned potential PET-MAD-S v1.6.0 (75 atoms): 1,132 s on 8 vCPUs (AMD EPYC).", "search for a cluster's structures on the learned potential PET-OMat-S v1.0.0 (75 atoms): 664 s on 8 vCPUs (AMD EPYC).", "r²SCAN+rVV10 points of a first look at a cluster, in the DFT code, 3 runs (75 atoms): 219 to 319 s each on 8 vCPUs (Intel Xeon).", "r²SCAN+rVV10 points of a first look at a cluster (first steps chosen on PET-OMat-S v1.0.0, corrected to them), in the DFT code, 3 runs (75 atoms): 304 to 426 s each on 8 vCPUs (AMD EPYC, Intel Xeon).", "r²SCAN+rVV10 points of a first look at a cluster (first steps chosen on PET-MAD-S v1.6.0, corrected to them), in the DFT code, 2 runs (75 atoms): 227 to 252 s each on 8 vCPUs (AMD EPYC, Intel Xeon).", "r²SCAN+rVV10 points that relax a cluster (first steps chosen on PET-OMat-S v1.0.0, corrected to them), in the DFT code, 3 runs (75 atoms): 254 to 2,846 s each on 8 vCPUs (AMD EPYC, Intel Xeon).", "r²SCAN+rVV10 points that relax a cluster (first steps chosen on PET-MAD-S v1.6.0, corrected to them), in the DFT code (75 atoms): 490 s on 8 vCPUs (Intel Xeon).", "r²SCAN+rVV10 points that relax a cluster, with the search for lower states (first steps chosen on PET-OMat-S v1.0.0, corrected to them), in the DFT code (75 atoms): 965 s on 16 vCPUs (Intel Xeon).", "search for a cluster's structures at the lone adatom's depth, on the learned potential PET-MAD-S v1.6.0, 2 runs (75 atoms): 138 to 208 s each on 16 vCPUs (AMD EPYC).", "search for a cluster's structures at the lone adatom's depth, on the learned potential PET-OMat-S v1.0.0, 2 runs (75 atoms): 79 to 131 s each on 16 vCPUs (AMD EPYC, Intel Xeon).", "r²SCAN+rVV10 points of a first look at a cluster (first steps chosen on PET-MAD-S v1.6.0, corrected to them), in the DFT code, 4 runs (75 atoms): 22 to 29 s each on one H100.", "r²SCAN+rVV10 points of a first look at a cluster (first steps chosen on PET-OMat-S v1.0.0, corrected to them), in the DFT code, 4 runs (75 atoms): 20 to 32 s each on one H100.", "PBEsol points that relax a cluster, with the search for lower states (first steps chosen on PET-OMat-S v1.0.0, corrected to them), in the DFT code (75 atoms): 1,726 s on 16 vCPUs (Intel Xeon).", "rev-vdW-DF2 points that relax a cluster, with the search for lower states (first steps chosen on PET-OMat-S v1.0.0, corrected to them), in the DFT code (75 atoms): 606 s on 16 vCPUs (Intel Xeon).", "r²SCAN+rVV10 single points of a cluster lifted off its slab, with the search for lower states, in the DFT code (3 atoms): 739 s on 8 vCPUs (Intel Xeon).", "r²SCAN+rVV10 points that relax a cluster, with the search for lower states, in the DFT code (75 atoms): 40 s on one H100.", "PBEsol points that relax a cluster, with the search for lower states, in the DFT code (75 atoms): 33 s on one H100.", "rev-vdW-DF2 points that relax a cluster, with the search for lower states, in the DFT code (75 atoms): 35 s on one H100.", "r²SCAN+rVV10 single points of a cluster lifted off its slab, with the search for lower states, in the DFT code (3 atoms): 38 s on one H100."]}